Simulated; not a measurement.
{"material": "P6₃/mmc MoTe₂(0001) on P6₃/mmc WS₂(0001)", "family": "junctions of semiconductors and insulators", "design": {"substrate": "WS2", "film": "MoTe2", "fit": 1}, "method": "One abrupt interface between two stoichiometric slabs in vacuum, at 0 K, with the film strained to the substrate. Indices are on the axes of each space group's standard setting. Each crystal was relaxed beforehand in r²SCAN+rVV10 in VASP. The learned potential PET-MAD ranked its faces and endings, and with D3 chose the arrangement, and but for magnetic metals and some other magnets set the film's thinning and inner displacements and each slab's far face, which DFT holds as they are. r²SCAN+rVV10 in our DFT code (PAW, 480 eV, dipole correction) relaxed up to 6 Å on each side of the interface, and the same atoms of each slab alone, for up to three pairs of endings. The values are those of the pair with the highest work of separation less the cost of its two cuts, which is the potential's less what the bare slabs gain in DFT. Band edges are those of the unstrained bulk crystals in HSE06, plus any spin–orbit shift from r²SCAN in VASP, lined up by the atoms' potentials in each slab's middle, and followed to the interface along any field there.", "check_against_measurements": {"summary": "The valence offsets were compared with published measurements on 103 pairs, whatever face was measured, and the conduction offsets on 40, many of them derived from measured gaps. They were 0.91 and 0.93 eV off (root mean square). Half of the valence offsets were within 0.38 eV, but 19 missed by over 1 eV, and the worst by 3.9 eV. Sorted afterwards, those with a face that is said to be made neutral by a partly filled plane, or with a warning of a field, did no better than predicting no change, and those with a gap of over 6 eV were about 1.2 eV off. The work and the dipole are unchecked. About a fifth of the library was added after this comparison: most of its magnets, ordered alloys and semimetals, every crystal of over 24 atoms, and those with Pr, Nd or a noble gas.", "properties": {"valence offset": {"bar": "missed, with a mean error in a change of 0.92 eV, against a bar of 0.35 and 1.76 for predicting no change", "least_change_taken_as_resolved": "0.95 eV"}, "conduction offset": {"bar": "missed, with a mean error in a change of 0.70 eV, against a bar of 0.35 and 1.42 for predicting no change", "least_change_taken_as_resolved": "0.95 eV"}}}, "warnings": ["Nothing tests how far the two crystals would react in time, or whether this interface could be grown. Other faces, endings or oxygen contents can give very different values."], "substrate": {"formula": "WS2", "space_group": "P6_3/mmc", "lattice_lengths_A": [3.167, 3.167, 12.419], "face": "(0001)", "cells_in_the_ending": 1, "outer_planes_before_relaxing": "S, W at 1.6 Å", "on_the_relaxed_bare_face": "each element's outermost atom lies at a depth of 0.0 Å for S and 1.6 Å for W", "hse06_gap_eV": 1.5, "r2scan_rvv10_gap_without_spin_orbit_coupling_eV": 1.11, "spin_orbit_coupling_included": true, "bare_ionisation_energy_eV": 5.46, "bare_electron_affinity_eV": 3.95}, "film": {"formula": "MoTe2", "space_group": "P6_3/mmc", "lattice_lengths_A": [3.546, 3.546, 14.239], "face": "(0001)", "cells_in_the_ending": 1, "outer_planes_before_relaxing": "Te, Mo at 1.8 Å", "on_the_relaxed_bare_face": "each element's outermost atom lies at a depth of 0.0 Å for Te and 1.8 Å for Mo", "note": "The lattice lengths are the unstrained crystal's, and the bare levels the strained film's.", "hse06_gap_eV": 1.21, "r2scan_rvv10_gap_without_spin_orbit_coupling_eV": 0.9, "spin_orbit_coupling_included": true, "bare_ionisation_energy_eV": 5.24, "bare_electron_affinity_eV": 4.03}, "fit": "3 cells of MoTe₂(0001) on 4 of WS₂(0001), with [01-10] along [11-20], in 34.8 Å² and 84 atoms; the film is strained by +3.1% and +3.1% in the plane and −2.0% along its normal", "values": {"valence_offset_eV": 0.16, "conduction_offset_eV": -0.13, "work_of_separation_J_per_m2": 0.3, "shortest_distance_across_A": 3.67, "interface_dipole_eV": -0.06, "alignment": "between types I and II, as the two conduction edges are nearly level"}, "standard_errors": {}, "definitions": {"valence_offset_eV": "The film's valence edge less the substrate's.", "conduction_offset_eV": "The film's conduction edge less the substrate's.", "work_of_separation_J_per_m2": "The energy to part the interface into two relaxed slabs, with the film still strained.", "shortest_distance_across_A": "The shortest distance between an atom of the substrate and one of the film.", "interface_dipole_eV": "How far joining raises the film's levels against the substrate's, from where a common vacuum level puts them."}, "search": ["the learned potential PET-MAD, with D3's dispersion, relaxed 32 placings, and has a work of separation of 0.39 J/m² for this one", "WS₂ ends, before relaxing and in one cell of its face, in S, W at 1.6 Å", "MoTe₂ ends, before relaxing and in one cell of its face, in Te, Mo at 1.8 Å"], "other_endings": [], "bonding": "shortest distance across 3.67 Å (Te–S, the film's atom first); contacts within 1.17 times their covalent radii and 0.7 Å of both atoms' shortest: none", "structure": {"cell_A": [[6.335, 0.0, 0.0], [-3.167, 5.486, 0.0], [0.0, 0.0, 64.0]], "symbols": "S W S S W S S W S S W S S W S S W S S W S S W S S W S S W S S W S S W S S W S S W S S W S S W S Te Mo Te Te Mo Te Te Mo Te Te Mo Te Te Mo Te Te Mo Te Te Mo Te Te Mo Te Te Mo Te Te Mo Te Te Mo Te Te Mo Te", "substrate_atoms": 48, "positions_from_the_learned_potential_A": [[1.58, 0.91, 7.32], [-0.0, 1.83, 8.88], [1.58, 0.91, 10.45], [-0.0, 1.83, 13.5], [1.58, 0.91, 15.06], [-0.0, 1.83, 16.62], [1.58, 0.91, 19.71], [-0.0, 1.83, 21.27], [1.58, 0.91, 22.83], [0.0, 1.83, 25.88], [1.59, 0.92, 27.45], [-0.0, 1.83, 29.01], [0.0, 3.66, 7.32], [-1.58, 4.57, 8.88], [0.0, 3.66, 10.45], [-1.58, 4.57, 13.5], [-0.0, 3.66, 15.06], [-1.58, 4.57, 16.62], [-0.0, 3.66, 19.71], [-1.58, 4.57, 21.27], [-0.0, 3.66, 22.83], [-1.58, 4.58, 25.88], [0.01, 3.66, 27.45], [-1.57, 4.59, 29.0], [4.75, 0.91, 7.32], [3.17, 1.83, 8.88], [4.75, 0.91, 10.45], [3.17, 1.83, 13.5], [4.75, 0.91, 15.06], [3.17, 1.83, 16.62], [4.75, 0.91, 19.71], [3.17, 1.83, 21.27], [4.75, 0.91, 22.83], [3.17, 1.83, 25.88], [4.75, 0.92, 27.45], [3.17, 1.84, 29.01], [3.17, 3.66, 7.32], [1.58, 4.57, 8.88], [3.17, 3.66, 10.45], [1.58, 4.57, 13.5], [3.17, 3.66, 15.06], [1.58, 4.57, 16.62], [3.17, 3.66, 19.71], [1.58, 4.57, 21.27], [3.17, 3.66, 22.83], [1.59, 4.58, 25.88], [3.18, 3.66, 27.45], [1.59, 4.57, 29.0], [0.08, 0.02, 56.68], [-2.04, 3.68, 54.92], [0.08, 0.03, 53.16], [-2.04, 3.69, 49.79], [0.07, 0.03, 48.03], [-2.04, 3.69, 46.27], [0.07, 0.03, 42.83], [-2.04, 3.69, 41.06], [0.08, 0.03, 39.3], [-2.04, 3.69, 35.93], [0.07, 0.03, 34.17], [-2.05, 3.67, 32.41], [3.24, 1.85, 56.68], [4.3, 0.03, 54.92], [3.25, 1.86, 53.16], [4.3, 0.03, 49.79], [3.24, 1.86, 48.03], [4.3, 0.03, 46.27], [3.24, 1.86, 42.83], [4.3, 0.03, 41.06], [3.24, 1.86, 39.3], [4.29, 0.03, 35.93], [3.23, 1.86, 34.18], [4.28, 0.04, 32.41], [0.08, 3.68, 56.68], [1.13, 1.86, 54.92], [0.08, 3.68, 53.16], [1.13, 1.86, 49.79], [0.07, 3.69, 48.03], [1.13, 1.86, 46.27], [0.07, 3.69, 42.83], [1.13, 1.86, 41.06], [0.08, 3.69, 39.3], [1.12, 1.86, 35.93], [0.07, 3.69, 34.17], [1.14, 1.86, 32.41]], "relaxed_positions_A": [[1.58, 0.91, 7.32], [-0.0, 1.83, 8.88], [1.58, 0.91, 10.45], [0.0, 1.83, 13.5], [1.58, 0.91, 15.06], [0.0, 1.83, 16.62], [1.58, 0.91, 19.71], [0.0, 1.83, 21.27], [1.58, 0.91, 22.83], [0.01, 1.83, 25.88], [1.59, 0.92, 27.44], [-0.0, 1.82, 29.0], [0.0, 3.66, 7.32], [-1.58, 4.57, 8.88], [0.0, 3.66, 10.45], [-1.58, 4.57, 13.5], [0.0, 3.66, 15.06], [-1.58, 4.57, 16.62], [0.0, 3.66, 19.71], [-1.58, 4.57, 21.27], [0.0, 3.66, 22.83], [-1.57, 4.57, 25.88], [0.01, 3.65, 27.44], [-1.57, 4.58, 29.0], [4.75, 0.91, 7.32], [3.17, 1.83, 8.88], [4.75, 0.91, 10.45], [3.17, 1.83, 13.5], [4.75, 0.91, 15.06], [3.17, 1.83, 16.62], [4.75, 0.91, 19.71], [3.17, 1.83, 21.27], [4.75, 0.91, 22.83], [3.18, 1.83, 25.88], [4.76, 0.91, 27.44], [3.18, 1.83, 29.01], [3.17, 3.66, 7.32], [1.58, 4.57, 8.88], [3.17, 3.66, 10.45], [1.58, 4.57, 13.5], [3.17, 3.66, 15.06], [1.58, 4.57, 16.62], [3.17, 3.66, 19.71], [1.58, 4.57, 21.27], [3.17, 3.66, 22.83], [1.6, 4.57, 25.88], [3.18, 3.65, 27.44], [1.6, 4.56, 29.0], [0.07, 0.03, 56.82], [-2.04, 3.69, 55.07], [0.07, 0.03, 53.31], [-2.05, 3.69, 49.94], [0.07, 0.04, 48.17], [-2.05, 3.69, 46.41], [0.07, 0.03, 42.97], [-2.05, 3.69, 41.21], [0.07, 0.03, 39.45], [-2.04, 3.69, 36.03], [0.07, 0.03, 34.27], [-2.05, 3.68, 32.52], [3.24, 1.86, 56.82], [4.29, 0.03, 55.07], [3.24, 1.86, 53.31], [4.29, 0.03, 49.94], [3.23, 1.87, 48.17], [4.29, 0.04, 46.41], [3.23, 1.86, 42.97], [4.29, 0.03, 41.21], [3.24, 1.86, 39.45], [4.3, 0.03, 36.03], [3.24, 1.86, 34.28], [4.29, 0.05, 32.52], [0.07, 3.68, 56.82], [1.12, 1.86, 55.07], [0.07, 3.69, 53.31], [1.12, 1.86, 49.94], [0.07, 3.69, 48.17], [1.12, 1.87, 46.41], [0.07, 3.69, 42.97], [1.12, 1.86, 41.21], [0.07, 3.69, 39.45], [1.12, 1.86, 36.03], [0.07, 3.69, 34.27], [1.14, 1.86, 32.52]], "largest_force_eV_per_A": 0.019}, "run_times": ["structure search with the learned potential PET-MAD and D3 (84 atoms): 88 s on 16 vCPUs (AMD EPYC).", "r²SCAN+rVV10 potentials and edges of a bulk crystal in our DFT code, 2 runs (6 atoms): 4 to 7 s each on 16 vCPUs (AMD EPYC).", "HSE06 band edges of a bulk crystal in our DFT code, 2 runs (6 atoms): 10 to 31 s each on 16 vCPUs (AMD EPYC, Intel Xeon).", "r²SCAN+rVV10 relaxation of a slab in our DFT code, 3 runs (36 to 84 atoms): 27 to 235 s each on 16 vCPUs (AMD EPYC).", "r²SCAN+rVV10 single point of a slab in our DFT code, 3 runs (36 to 84 atoms): 18 to 79 s each on 16 vCPUs (AMD EPYC, Intel Xeon)."]}